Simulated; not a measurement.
{"series": "Local modes of C_O–v_O(+2) across hosts", "what_changes": "the host", "about": "These values are gathered from the members' own records, and the series may have further members that aren't given here. A pair of members is compared in the methods that have both. The methods disagree on it if two put it in opposite orders, each by more than any stated margin, and it's otherwise too close to tell if one is within that margin. Signs are counted likewise. A percentage is null where the mean size is within the margin. Agreement between methods doesn't show that they're right.", "quantities": [{"quantity": "the harmonic wavenumber of the highest local vibrational mode of the defect's light atoms and their neighbours, in cm⁻¹", "methods_and_checks": ["Plane-wave PAW DFT in VASP, by finite displacements, in cells of 64 to 224 sites. Each method relaxes the defect itself, on one fixed lattice. A mode counts as local only outside the host's phonon bands, so a defect with none may still vibrate faster than one whose mode lies in a gap between them. Another method's value is for the mode that is highest in r²SCAN, though it may not be that method's own highest. It's r²SCAN's value times their ratio, which may be from a smaller cell or fewer k-points. A small v is a vacancy. For modes of heavier atoms, r²SCAN passed a check against 45 measured lines in semiconductors, with none in an oxide. It found no mode for one. Its harmonic values of the rest were 2.0% off on average and 9% at worst, and its changes between defects in one host were 8% off, with the right sign in 269 of the 270 that were over 3%. HSE06 was about 2% off, and PBEsol and RPBE 3 to 4% too low."], "members": [{"member": "Hf₀.₅Zr₀.₅O₂ in hafnia's polar orthorhombic form, with Hf and Zr in alternate (001) planes", "note": "In r²SCAN it lies 6% above the host's phonon bands, but so near them that the longest longitudinal optical waves, which the cell lacks, may reach it. The light atom with the largest share is C (80%), which is nearest to O at 1.57 Å and Zr at 2.17 Å.", "r²SCAN": 831.0, "HSE06": 849.0, "PBEsol": 826.0, "RPBE": 826.0}, {"member": "polar orthorhombic HfO₂", "note": "In r²SCAN it lies 13% above the host's phonon bands. The light atom with the largest share is C (73%), which is nearest to O at 1.51 Å and Hf at 2.17 Å.", "r²SCAN": 889.0, "HSE06": 941.0, "PBEsol": 922.0, "RPBE": 889.0}, {"member": "β-Ga₂O₃", "note": "In r²SCAN it lies 2% above the host's phonon bands, but so near them that the longest longitudinal optical waves, which the cell lacks, may reach it. The light atom with the largest share is C (86%), which is nearest to O at 1.57 Å and Ga at 1.95 Å. Its form may be metastable in r²SCAN.", "r²SCAN": 825.0, "HSE06": 825.0, "PBEsol": 802.0, "RPBE": 819.0}], "agreement": {"margin": 10.0, "all methods": {"on_each_member's_sign": {"agree": 3, "disagree": 0}, "on_each_pair's_order": {"agree": 2, "disagree": 0, "too_close_to_tell": 1}}, "HSE06 against r²SCAN": {"on_each_member's_sign": {"agree": 3, "disagree": 0}, "on_each_pair's_order": {"agree": 2, "disagree": 0, "too_close_to_tell": 1}, "mean_difference": 23.3, "mean_absolute_difference_as_percent_of_the_mean_size": 2.8, "mean_absolute_difference_in_changes_between_members_as_percent_of_their_mean_size": 81.2}, "PBEsol against r²SCAN": {"on_each_member's_sign": {"agree": 3, "disagree": 0}, "on_each_pair's_order": {"agree": 2, "disagree": 0, "too_close_to_tell": 1}, "mean_difference": 1.67, "mean_absolute_difference_as_percent_of_the_mean_size": 2.4, "mean_absolute_difference_in_changes_between_members_as_percent_of_their_mean_size": 87.5}, "RPBE against r²SCAN": {"on_each_member's_sign": {"agree": 3, "disagree": 0}, "on_each_pair's_order": {"agree": 2, "disagree": 0, "too_close_to_tell": 1}, "mean_difference": -3.67, "mean_absolute_difference_as_percent_of_the_mean_size": 0.4, "mean_absolute_difference_in_changes_between_members_as_percent_of_their_mean_size": 9.4}}}]}